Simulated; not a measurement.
{"series": "Wet etching of GeH(GeH₃)₂–H by H₂O₂, as an oxidant", "what_changes": "the number of explicit waters", "about": "These values are gathered from the members' own records, and the series may have further members that aren't given here. A pair of members is compared in the methods that have both. The methods disagree on it if two put it in opposite orders, each by more than any stated margin, and it's otherwise too close to tell if one is within that margin. Signs are counted likewise. A percentage is null where the mean size is within the margin. Agreement between methods doesn't show that they're right.", "quantities": [{"quantity": "the free-energy barrier at 25 °C, in kJ/mol, as the largest rise from the separate reactants, their complex or an intermediate", "methods_and_checks": ["Each cluster is a free molecule, whose name gives the bond that breaks after a dash, or as atoms 1 and 2 of its SMILES, and one step's rate isn't a film's etch rate. The functionals' values are def2-TZVPD single points by PySCF 2.15.1, in SMD water unless another continuum is named, on B3LYP-D4's structures, which a learned potential proposed, and with B3LYP-D4's vibrations. Any CCSD(T) is Psi4 1.11's DLPNO, with MP2's correction to the basis limit and ωB97M-V's solvation. The separate reactants are the cluster alone, and the etchant with its waters, each at 1 mol/L but for water, which is pure. Every method's barrier is along the path whose top is the lowest found by ωB97M-V, though it may start from a minimum beside that path, and every method's highest free energy is on that same path, which needn't be the lowest by the other methods. These calculations missed their check against measurements. ωB97M-V's barriers are 13 kJ/mol (17%) off on average for molecules in water, and order 49 of 53 clearly different pairs rightly, but its differences are about as far off as the measured ones are large. Against films' etch rates it's 27 kJ/mol (30%) off for Si, Ge and their compounds, and 44 (54%) too low for metals' oxides. It orders only 24 of 35 clear pairs of films rightly, and wrongly makes nitride faster than silica in dilute HF, and Ge slower than Si in H₂O₂.", "In our oxidations by peroxides, ωB97M-V is on average 14 kJ/mol (about 12% of the barrier) above CCSD(T) at 100 highest saddles whose O–O is over 1.7 Å, by up to 49, but on average level with it at 292 shorter ones. So a barrier with a long O–O is probably too high, and its choice between two mechanisms with unlike O–O lengths is unreliable.", "The products' complex is the lowest oxidised form that was found, which may lie further steps beyond the last saddle."], "members": [{"member": "no further water molecules", "note": "Oxidation in one step. Its record lists a doubt.", "ωB97M-V": 162.6, "PBE0-D3(BJ)": 124.3, "r²SCAN-D4": 85.5, "LC-ωPBE-D3(BJ)": 186.7, "ωB97M-V in C-PCM": 171.0}, {"member": "1 further water molecule", "note": "Oxidation in one step. Its record lists a doubt.", "ωB97M-V": 163.4, "PBE0-D3(BJ)": 125.6, "r²SCAN-D4": 86.9, "LC-ωPBE-D3(BJ)": 187.6, "ωB97M-V in C-PCM": 176.8}, {"member": "2 further water molecules", "note": "Oxidation in one step. Its record lists a doubt.", "ωB97M-V": 166.6, "PBE0-D3(BJ)": 129.7, "r²SCAN-D4": 91.4, "LC-ωPBE-D3(BJ)": 190.7, "ωB97M-V in C-PCM": 175.2}, {"member": "3 further water molecules", "note": "Oxidation in one step. Its record lists a doubt.", "ωB97M-V": 159.6, "PBE0-D3(BJ)": 123.5, "r²SCAN-D4": 85.6, "LC-ωPBE-D3(BJ)": 181.5, "CCSD(T)": 132.1, "ωB97M-V in C-PCM": 172.5}, {"member": "4 further water molecules", "note": "Oxidation in one step. Its record lists a doubt.", "ωB97M-V": 157.9, "PBE0-D3(BJ)": 124.7, "r²SCAN-D4": 88.4, "LC-ωPBE-D3(BJ)": 179.3, "ωB97M-V in C-PCM": 165.5}, {"member": "6 further water molecules", "note": "Oxidation in one step. Its record lists a doubt.", "ωB97M-V": 159.7, "PBE0-D3(BJ)": 127.3, "r²SCAN-D4": 89.0, "LC-ωPBE-D3(BJ)": 181.7, "ωB97M-V in C-PCM": 181.4}], "agreement": {"margin": 4.0, "all methods": {"on_each_member's_sign": {"agree": 6, "disagree": 0}, "on_each_pair's_order": {"agree": 0, "disagree": 3, "too_close_to_tell": 12}}, "PBE0-D3(BJ) against ωB97M-V": {"on_each_member's_sign": {"agree": 6, "disagree": 0}, "on_each_pair's_order": {"agree": 2, "disagree": 0, "too_close_to_tell": 13}, "mean_difference": -35.8, "mean_absolute_difference_as_percent_of_the_mean_size": 22.1, "mean_absolute_difference_in_changes_between_members_as_percent_of_their_mean_size": null}, "r²SCAN-D4 against ωB97M-V": {"on_each_member's_sign": {"agree": 6, "disagree": 0}, "on_each_pair's_order": {"agree": 1, "disagree": 0, "too_close_to_tell": 14}, "mean_difference": -73.8, "mean_absolute_difference_as_percent_of_the_mean_size": 45.7, "mean_absolute_difference_in_changes_between_members_as_percent_of_their_mean_size": null}, "LC-ωPBE-D3(BJ) against ωB97M-V": {"on_each_member's_sign": {"agree": 6, "disagree": 0}, "on_each_pair's_order": {"agree": 5, "disagree": 0, "too_close_to_tell": 10}, "mean_difference": 22.9, "mean_absolute_difference_as_percent_of_the_mean_size": 14.2, "mean_absolute_difference_in_changes_between_members_as_percent_of_their_mean_size": null}, "ωB97M-V in C-PCM against ωB97M-V": {"on_each_member's_sign": {"agree": 6, "disagree": 0}, "on_each_pair's_order": {"agree": 3, "disagree": 1, "too_close_to_tell": 11}, "mean_difference": 12.1, "mean_absolute_difference_as_percent_of_the_mean_size": 7.5, "mean_absolute_difference_in_changes_between_members_as_percent_of_their_mean_size": null}}}, {"quantity": "the path's highest free energy above the separate reactants at 25 °C, in kJ/mol", "methods_and_checks": ["Each cluster is a free molecule, whose name gives the bond that breaks after a dash, or as atoms 1 and 2 of its SMILES, and one step's rate isn't a film's etch rate. The functionals' values are def2-TZVPD single points by PySCF 2.15.1, in SMD water unless another continuum is named, on B3LYP-D4's structures, which a learned potential proposed, and with B3LYP-D4's vibrations. Any CCSD(T) is Psi4 1.11's DLPNO, with MP2's correction to the basis limit and ωB97M-V's solvation. The separate reactants are the cluster alone, and the etchant with its waters, each at 1 mol/L but for water, which is pure. Every method's barrier is along the path whose top is the lowest found by ωB97M-V, though it may start from a minimum beside that path, and every method's highest free energy is on that same path, which needn't be the lowest by the other methods. These calculations missed their check against measurements. ωB97M-V's barriers are 13 kJ/mol (17%) off on average for molecules in water, and order 49 of 53 clearly different pairs rightly, but its differences are about as far off as the measured ones are large. Against films' etch rates it's 27 kJ/mol (30%) off for Si, Ge and their compounds, and 44 (54%) too low for metals' oxides. It orders only 24 of 35 clear pairs of films rightly, and wrongly makes nitride faster than silica in dilute HF, and Ge slower than Si in H₂O₂.", "In our oxidations by peroxides, ωB97M-V is on average 14 kJ/mol (about 12% of the barrier) above CCSD(T) at 100 highest saddles whose O–O is over 1.7 Å, by up to 49, but on average level with it at 292 shorter ones. So a barrier with a long O–O is probably too high, and its choice between two mechanisms with unlike O–O lengths is unreliable.", "The products' complex is the lowest oxidised form that was found, which may lie further steps beyond the last saddle."], "members": [{"member": "no further water molecules", "ωB97M-V": 162.6, "PBE0-D3(BJ)": 124.3, "r²SCAN-D4": 85.5, "LC-ωPBE-D3(BJ)": 186.7, "ωB97M-V in C-PCM": 171.0}, {"member": "1 further water molecule", "ωB97M-V": 163.4, "PBE0-D3(BJ)": 125.6, "r²SCAN-D4": 86.9, "LC-ωPBE-D3(BJ)": 187.6, "ωB97M-V in C-PCM": 176.8}, {"member": "2 further water molecules", "ωB97M-V": 166.6, "PBE0-D3(BJ)": 129.7, "r²SCAN-D4": 91.4, "LC-ωPBE-D3(BJ)": 190.7, "ωB97M-V in C-PCM": 175.2}, {"member": "3 further water molecules", "ωB97M-V": 159.6, "PBE0-D3(BJ)": 123.5, "r²SCAN-D4": 85.6, "LC-ωPBE-D3(BJ)": 181.5, "CCSD(T)": 132.1, "ωB97M-V in C-PCM": 172.5}, {"member": "4 further water molecules", "ωB97M-V": 157.9, "PBE0-D3(BJ)": 124.7, "r²SCAN-D4": 88.4, "LC-ωPBE-D3(BJ)": 179.3, "ωB97M-V in C-PCM": 165.5}, {"member": "6 further water molecules", "ωB97M-V": 159.7, "PBE0-D3(BJ)": 127.3, "r²SCAN-D4": 89.0, "LC-ωPBE-D3(BJ)": 181.7, "ωB97M-V in C-PCM": 181.4}], "agreement": {"margin": 4.0, "all methods": {"on_each_member's_sign": {"agree": 6, "disagree": 0}, "on_each_pair's_order": {"agree": 0, "disagree": 3, "too_close_to_tell": 12}}, "PBE0-D3(BJ) against ωB97M-V": {"on_each_member's_sign": {"agree": 6, "disagree": 0}, "on_each_pair's_order": {"agree": 2, "disagree": 0, "too_close_to_tell": 13}, "mean_difference": -35.8, "mean_absolute_difference_as_percent_of_the_mean_size": 22.1, "mean_absolute_difference_in_changes_between_members_as_percent_of_their_mean_size": null}, "r²SCAN-D4 against ωB97M-V": {"on_each_member's_sign": {"agree": 6, "disagree": 0}, "on_each_pair's_order": {"agree": 1, "disagree": 0, "too_close_to_tell": 14}, "mean_difference": -73.8, "mean_absolute_difference_as_percent_of_the_mean_size": 45.7, "mean_absolute_difference_in_changes_between_members_as_percent_of_their_mean_size": null}, "LC-ωPBE-D3(BJ) against ωB97M-V": {"on_each_member's_sign": {"agree": 6, "disagree": 0}, "on_each_pair's_order": {"agree": 5, "disagree": 0, "too_close_to_tell": 10}, "mean_difference": 22.9, "mean_absolute_difference_as_percent_of_the_mean_size": 14.2, "mean_absolute_difference_in_changes_between_members_as_percent_of_their_mean_size": null}, "ωB97M-V in C-PCM against ωB97M-V": {"on_each_member's_sign": {"agree": 6, "disagree": 0}, "on_each_pair's_order": {"agree": 3, "disagree": 1, "too_close_to_tell": 11}, "mean_difference": 12.1, "mean_absolute_difference_as_percent_of_the_mean_size": 7.5, "mean_absolute_difference_in_changes_between_members_as_percent_of_their_mean_size": null}}}]}